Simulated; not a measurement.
{"subject": "Diffusion of the Si vacancy along the (211) twin boundary of MoSi2 (C11b)", "series": ["Vacancies, alone or with a guest, diffusing along the (211) twin boundary of MoSi2 (C11b), in which the moving element changes", "Diffusion of the Si vacancy along grain boundaries of MoSi2 (C11b), in which the boundary changes"], "method": "Plane-wave PAW r²SCAN, at a cutoff of 450 eV, with no spin–orbit coupling, zero-point energy, tunnelling or entropy. The periodic cell has 162 sites and one defect, 8.4 Å from its images. Its size is fixed, as are the atoms at its second boundary, 12.9 Å away. The perfect crystal's cell has 81 sites, and meshes that are about as dense. The perfect crystal's lowest form was also relaxed in r²SCAN in a cell of 432 sites. That changes its lowest energy by -0.51 eV in r²SCAN, -0.42 eV in PBEsol and -0.42 eV in RPBE, and the segregation energies count from there. The perfect crystal's barriers are still the smaller cell's. A learned potential proposed the defect's forms and the hops between them, some of several atoms at once, within about 4.5 Å of the boundary. An optimiser of ours then relaxed on r²SCAN's forces the forms that might be lowest, and the forms and saddles of the lowest routes, aiming at 0.03 eV/Å, on 4 k-points and with a Gaussian smearing of 0.25 eV. Those runs had no spin. Each relaxed hop was traced from end to end, in steps that move no atom by more than about 1 Å, so a short one may have no points but its ends and its top. No frequencies were calculated. Each energy is a single point on 27 k-points, with a search for lower electronic states, extrapolated from a smearing of 0.15 eV. There the program solves a few k-points and interpolates to the rest, and the search's trials take a coarser mesh. The other methods are such single points on r²SCAN's deciding structures, on 27 k-points, scaled to their own volume of MoSi2: PBEsol (300 eV, lengths × 0.9978) and RPBE (300 eV, lengths × 1.0101). Lengths, charges and moments are r²SCAN's. A route is a chain of hops that carries the defect on without end, at least partly along the named direction, and its migration barrier is its highest point over that defect's lowest form. Either element could hop into the vacancy, making antisites near it (up to three in the search's starts), so the defect is any such group that lacks one Si atom, and it travels whole. Routes that need a second vacancy are left out. The clean boundary has the crystal's composition, and a strongly bound defect may mean that a real one doesn't. Each migration barrier counts from the lowest state in its own cell, so where the boundary binds the mover it can have a higher one than the crystal and still carry more.", "known_errors": "In random cases without a gap, a second search, twice as hard and on another potential, changed the easiest direction's value by 0.03 eV on average (2% of the mean value), and by over 0.1 eV in 4 of 32, and the other direction's by 0.02 eV on average (1% of the mean value), and by over 0.1 eV in 3 of 32. In tests, mostly of metals' grain boundaries, a new search in a cell of about twice the area changed the easiest direction's value by 0.15 eV on average (8% of the mean value), and by over 0.1 eV in 7 of 12, and the other direction's by 0.13 eV on average (6% of the mean value), and by over 0.1 eV in 3 of 11. One ordered boundary or interface at 0 K isn't a real one, which is more disordered and has many routes. In MoSi2 and WSi2 a defect's energy can converge slowly with the cell's size. So a weak binding's sign may differ at a lower coverage. ", "lab_check": "Too few measurements could be compared to pass or fail our migration barriers in conducting compounds. The mean error of r²SCAN was 1.56 eV for 3 loosely measured activation energies of guests in films of TiN (205% of their size, with all of ours too high). Such measurements disagree widely, and a film may have open gaps between its grains.", "clean_boundary": {"method": "r²SCAN", "crystal": "C11b", "disorientation_deg": 42.11, "energy_J_m2": 1.551, "excess_volume_A": 0.22, "work_of_separation_J_m2": 3.24, "roomiest_hole_radius_A": 2.23, "roomiest_hole_radius_in_the_bulk_A": 1.73, "repeat_in_coincidence_cells": 1, "found_by": "A search of 886 trials on interatomic potentials, ranked by the learned PET-MAD, varied the grains' slide, the boundary's number of atoms and its repeat, at the crystal's composition. r²SCAN relaxed the lowest candidates, and this is the lowest of those that ended soundly, or the simplest that ties with it."}, "in_the_perfect_crystal": [{"defect": "the Si vacancy", "searched": {"PET-MAD": {"starts": 283, "forms": 243, "paths": 24}, "r²SCAN": {"forms": 8, "paths": 1}}, "forms": [{"form": "A", "emptiest_Si_site_before_it_was_emptied": {"neighbours_A": {"Si": [2.58, 2.63, 2.63, 2.63, 2.63, 3.2, 3.2, 3.2, 3.2], "Mo": [2.6, 2.6, 2.6, 2.6, 2.62]}, "next_atom_beyond_those_A": 4.11, "Voronoi_volume_A3": 13.4}, "nearest_atom_to_that_site_now_A": 2.46, "over_the_lowest_form_eV": {"r²SCAN": 0.0}}, {"form": "B", "antisites": ["Mo on Si, 2.6 Å from the empty site"], "element_of_the_empty_site": "Mo", "emptiest_Mo_site_before_it_was_emptied": {"neighbours_A": {"Si": [2.6, 2.6, 2.6, 2.6, 2.6, 2.6, 2.6, 2.6, 2.62, 2.62], "Mo": [3.2, 3.2, 3.2, 3.2]}, "next_atom_beyond_those_A": 4.14, "Voronoi_volume_A3": 13.3}, "nearest_atom_to_that_site_now_A": 2.0, "over_the_lowest_form_eV": {"r²SCAN": 3.05}}, {"form": "C", "antisites": ["Si on Mo, 2.6 Å from the empty site"], "atoms_between_sites": ["Mo"], "element_of_the_empty_site": "Si", "emptiest_Si_site_before_it_was_emptied": {"neighbours_A": {"Si": [2.58, 2.63, 2.63, 2.63, 2.63, 3.2, 3.2, 3.2, 3.2], "Mo": [2.6, 2.6, 2.6, 2.6, 2.62]}, "next_atom_beyond_those_A": 4.11, "Voronoi_volume_A3": 13.4}, "nearest_atom_to_that_site_now_A": 1.92, "host_atoms_well_off_their_sites": 1, "over_the_lowest_form_eV": {"r²SCAN": 3.39}}, {"form": "D", "antisites": ["Si on Mo, 2.6 Å from the empty site"], "atoms_between_sites": ["Mo"], "element_of_the_empty_site": "Si", "emptiest_Si_site_before_it_was_emptied": {"neighbours_A": {"Si": [2.58, 2.63, 2.63, 2.63, 2.63, 3.2, 3.2, 3.2, 3.2], "Mo": [2.6, 2.6, 2.6, 2.6, 2.62]}, "next_atom_beyond_those_A": 4.11, "Voronoi_volume_A3": 13.4}, "nearest_atom_to_that_site_now_A": 1.8, "host_atoms_well_off_their_sites": 1, "over_the_lowest_form_eV": {"r²SCAN": 4.11}}, {"form": "E", "antisites": ["Si on Mo, 2.6 Å from the empty site"], "atoms_between_sites": ["Mo"], "element_of_the_empty_site": "Si", "emptiest_Si_site_before_it_was_emptied": {"neighbours_A": {"Si": [2.58, 2.63, 2.63, 2.63, 2.63, 3.2, 3.2, 3.2, 3.2], "Mo": [2.6, 2.6, 2.6, 2.6, 2.62]}, "next_atom_beyond_those_A": 4.11, "Voronoi_volume_A3": 13.4}, "nearest_atom_to_that_site_now_A": 1.94, "over_the_lowest_form_eV": {"r²SCAN": 4.12}}, {"form": "F", "antisites": ["Si on Mo, 2.6 Å from the empty site"], "atoms_between_sites": ["Mo"], "element_of_the_empty_site": "Si", "emptiest_Si_site_before_it_was_emptied": {"neighbours_A": {"Si": [2.58, 2.63, 2.63, 2.63, 2.63, 3.2, 3.2, 3.2, 3.2], "Mo": [2.6, 2.6, 2.6, 2.6, 2.62]}, "next_atom_beyond_those_A": 4.11, "Voronoi_volume_A3": 13.4}, "nearest_atom_to_that_site_now_A": 2.16, "over_the_lowest_form_eV": {"r²SCAN": 4.24}}, {"form": "G", "antisites": ["Mo on Si, 3.2 Å from the empty site", "Si on Mo, 2.6 Å from the empty site"], "element_of_the_empty_site": "Si", "emptiest_Si_site_before_it_was_emptied": {"neighbours_A": {"Si": [2.58, 2.63, 2.63, 2.63, 2.63, 3.2, 3.2, 3.2, 3.2], "Mo": [2.6, 2.6, 2.6, 2.6, 2.62]}, "next_atom_beyond_those_A": 4.11, "Voronoi_volume_A3": 13.4}, "nearest_atom_to_that_site_now_A": 2.5, "over_the_lowest_form_eV": {"r²SCAN": 4.43}}], "main_hops": [{"hop": 1, "between_forms": ["A", "A"], "atoms_that_move_A": [["Si", 2.36]], "Si_at_the_top": {"neighbours_A": {"Mo": [2.36, 2.36], "Si": [2.53, 2.53, 2.66, 2.66]}, "next_atom_beyond_those_A": 3.14, "Voronoi_volume_A3": 16.4, "Bader_charge_e": 0.08}, "top_over_its_two_ends_eV": {"r²SCAN": [0.58, 0.58]}, "top_over_the_lowest_form_eV": {"r²SCAN": 0.58}}], "lowest_route_in_any_direction": {"hops_in_a_repeat": 2, "repeat_A": 3.2, "highest_hop": 1, "migration_barrier_eV": {"r²SCAN": 0.58, "PBEsol": 0.59, "RPBE": 0.53}}}], "at_the_boundary": [{"defect": "the Si vacancy", "searched": {"PET-MAD": {"starts": 791, "forms": 257, "paths": 53}, "r²SCAN": {"forms": 7, "paths": 2, "further_tops_looked_at": 5}}, "forms": [{"form": "A", "emptiest_Si_site_before_it_was_emptied": {"height_A": 1.23, "neighbours_A": {"Si": [2.45, 2.5, 2.61, 2.68, 2.73], "Mo": [2.47, 2.61, 2.61, 2.67]}, "next_atom_beyond_those_A": 3.04, "Voronoi_volume_A3": 13.9}, "nearest_atom_to_that_site_now_A": 2.3, "over_the_lowest_form_eV": {"r²SCAN": 0.0}}, {"form": "B", "emptiest_Si_site_before_it_was_emptied": {"height_A": 0.0, "neighbours_A": {"Si": [2.55, 2.68, 2.68, 2.73, 2.73], "Mo": [2.62, 2.62, 2.68, 2.77]}, "next_atom_beyond_those_A": 3.2, "Voronoi_volume_A3": 15.3}, "nearest_atom_to_that_site_now_A": 2.38, "over_the_lowest_form_eV": {"r²SCAN": 0.27}}, {"form": "C", "emptiest_Si_site_before_it_was_emptied": {"height_A": 0.0, "neighbours_A": {"Si": [2.41, 2.41, 2.55, 2.77, 2.77], "Mo": [2.45, 2.49, 2.49, 2.5]}, "next_atom_beyond_those_A": 3.4, "Voronoi_volume_A3": 13.2}, "nearest_atom_to_that_site_now_A": 2.23, "over_the_lowest_form_eV": {"r²SCAN": 0.29}}, {"form": "D", "emptiest_Si_site_before_it_was_emptied": {"height_A": 1.99, "neighbours_A": {"Si": [2.41, 2.57, 2.61, 2.62, 2.65], "Mo": [2.58, 2.59, 2.6, 2.64, 2.65]}, "next_atom_beyond_those_A": 3.22, "Voronoi_volume_A3": 13.3}, "nearest_atom_to_that_site_now_A": 1.96, "over_the_lowest_form_eV": {"r²SCAN": 0.64}}, {"form": "E", "emptiest_Si_site_before_it_was_emptied": {"height_A": 2.45, "neighbours_A": {"Si": [2.57, 2.59, 2.65, 2.66, 2.77, 3.07, 3.18, 3.2, 3.22], "Mo": [2.58, 2.61, 2.62, 2.62, 2.74]}, "next_atom_beyond_those_A": 4.1, "Voronoi_volume_A3": 13.9}, "nearest_atom_to_that_site_now_A": 2.43, "over_the_lowest_form_eV": {"r²SCAN": 0.75}}, {"form": "F", "emptiest_Si_site_before_it_was_emptied": {"height_A": 3.85, "neighbours_A": {"Mo": [2.55, 2.6, 2.61, 2.62, 2.63], "Si": [2.56, 2.62, 2.62, 2.64, 2.65, 3.04, 3.2, 3.22, 3.22]}, "next_atom_beyond_those_A": 4.09, "Voronoi_volume_A3": 13.3}, "nearest_atom_to_that_site_now_A": 2.44, "over_the_lowest_form_eV": {"r²SCAN": 1.39}}, {"form": "G", "antisites": ["Mo on Si, 3.9 Å from the empty site"], "atoms_between_sites": ["Si"], "element_of_the_empty_site": "Si", "emptiest_Si_site_before_it_was_emptied": {"height_A": 0.0, "neighbours_A": {"Si": [2.41, 2.41, 2.55, 2.77, 2.77], "Mo": [2.45, 2.49, 2.49, 2.5]}, "next_atom_beyond_those_A": 3.4, "Voronoi_volume_A3": 13.2}, "nearest_atom_to_that_site_now_A": 1.4, "host_atoms_well_off_their_sites": 1, "over_the_lowest_form_eV": {"r²SCAN": 1.52}}], "main_hops": [{"hop": 1, "between_forms": ["A", "B"], "atoms_that_move_A": [["Si", 2.5]], "Si_at_the_top": {"height_A": 1.12, "neighbours_A": {"Si": [2.41, 2.43, 2.62], "Mo": [2.44, 2.48, 2.67]}, "next_atom_beyond_those_A": 3.02, "Voronoi_volume_A3": 16.7, "Bader_charge_e": -0.08}, "top_over_its_two_ends_eV": {"r²SCAN": [0.46, 0.18]}, "top_over_the_lowest_form_eV": {"r²SCAN": 0.46}}, {"hop": 2, "between_forms": ["A", "B"], "atoms_that_move_A": [["Si", 2.35]], "Si_at_the_top": {"height_A": 0.81, "neighbours_A": {"Si": [2.31], "Mo": [2.37, 2.47, 2.52]}, "next_atom_beyond_those_A": 3.04, "Voronoi_volume_A3": 17.6, "Bader_charge_e": -0.16}, "top_over_its_two_ends_eV": {"r²SCAN": [0.84, 0.57]}, "top_over_the_lowest_form_eV": {"r²SCAN": 0.84}}], "lowest_route_along_[1-20]": {"hops_in_a_repeat": 2, "repeat_A": {"[1-20]": 2.15, "[21-5]": 3.97}, "highest_hop": 2, "migration_barrier_eV": {"r²SCAN": 0.84, "PBEsol": 0.9, "RPBE": 0.79}}, "lowest_route_along_[21-5]": {"hops_in_a_repeat": 2, "repeat_A": {"[1-20]": 2.15, "[21-5]": 3.97}, "highest_hop": 2, "migration_barrier_eV": {"r²SCAN": 0.84, "PBEsol": 0.9, "RPBE": 0.79}}}], "result": {"in the perfect crystal": {"migration_barrier_eV": {"r²SCAN": 0.58, "PBEsol": 0.59, "RPBE": 0.53}}, "along [1-20]": {"migration_barrier_eV": {"r²SCAN": 0.84, "PBEsol": 0.9, "RPBE": 0.79}}, "along [21-5]": {"migration_barrier_eV": {"r²SCAN": 0.84, "PBEsol": 0.9, "RPBE": 0.79}}, "segregation_energy_eV_negative_if_bound": {"r²SCAN": -0.92, "PBEsol": -0.86, "RPBE": -0.74}, "easiest_direction_less_the_perfect_crystal_eV": {"r²SCAN": 0.26, "PBEsol": 0.31, "RPBE": 0.26}, "agreement": "The methods agree on the sign. In r²SCAN, PBEsol and RPBE the migration barrier is higher along the boundary. They span 0.05 eV, or 16% of the largest.", "log10_rates": {"about": "The common logarithm of (kT/h) exp(−E/kT), per second, with that migration barrier as E. The prefactor is assumed, and entropies and correlation are left out, so it may be off by a few powers of ten. It's for a defect that is already there.", "at_100_C": {"easiest direction": {"r²SCAN": 1.5, "PBEsol": 0.7, "RPBE": 2.2, "spread": 1.5}, "perfect crystal": {"r²SCAN": 5.1, "PBEsol": 4.9, "RPBE": 5.7, "spread": 0.8}}, "at_400_C": {"easiest direction": {"r²SCAN": 6.9, "PBEsol": 6.4, "RPBE": 7.2, "spread": 0.8}, "perfect crystal": {"r²SCAN": 8.8, "PBEsol": 8.7, "RPBE": 9.2, "spread": 0.5}}}}, "structures": {"of": "the Si vacancy, at the boundary, relaxed in r²SCAN", "cell_A": [[9.3072, 3.9741, 0.0], [-2.8638, 7.9482, 0.0], [0.0, 0.0, 25.7905]], "boundary_at_z_A": 12.9, "symbols": "Mo Mo Mo Mo Mo Mo Mo Mo Mo Si Si Si Si Si Si Si Si Si Si Si Si Si Si Si Si Si Si Mo Mo Mo Mo Mo Mo Mo Mo Mo Mo Mo Mo Mo Mo Mo Mo Mo Mo Mo Mo Mo Mo Mo Mo Mo Mo Mo Mo Mo Mo Mo Mo Mo Mo Mo Mo Mo Mo Mo Mo Mo Mo Mo Mo Mo Si Si Si Si Si Si Si Si Si Si Si Si Si Si Si Si Si Si Si Si Si Si Si Si Si Si Si Si Si Si Si Si Si Si Si Si Si Si Si Si Si Si Si Si Si Si Si Si Si Si Si Si Si Si Si Si Si Si Si Si Si Si Si Si Si Si Si Si Si Si Si Si Si Si Si Si Si Si Si Si Si Si Si Si Si Si Si Si Si", "lowest_form_A": [[2.23, -1.09, 0.0], [6.46, -0.9, 1.56], [6.46, -0.9, 24.23], [4.38, 2.89, 0.0], [8.61, 3.08, 1.56], [8.61, 3.08, 24.23], [6.52, 6.86, 0.0], [10.75, 7.05, 1.56], [10.75, 7.05, 24.23], [2.42, 1.41, 0.0], [4.62, 0.12, 0.0], [4.27, -2.28, 1.23], [1.44, 0.48, 1.99], [1.44, 0.48, 23.8], [4.27, -2.28, 24.56], [4.56, 5.38, 0.0], [6.77, 4.1, 0.0], [6.42, 1.69, 1.23], [3.59, 4.45, 1.99], [3.59, 4.45, 23.8], [6.42, 1.69, 24.56], [6.71, 9.36, 0.0], [8.92, 8.07, 0.0], [8.56, 5.66, 1.23], [5.74, 8.43, 1.99], [5.74, 8.43, 23.8], [8.56, 5.66, 24.56], [3.57, -0.65, 2.94], [0.71, -0.4, 4.33], [5.0, -0.13, 5.76], [2.12, 0.13, 7.14], [6.43, 0.39, 8.57], [3.56, 0.62, 9.96], [0.61, 0.86, 11.31], [5.03, 1.07, 12.94], [0.76, 0.9, 14.42], [3.63, 0.66, 15.85], [6.49, 0.39, 17.21], [2.17, 0.13, 18.64], [5.04, -0.13, 20.03], [0.73, -0.39, 21.46], [3.58, -0.65, 22.84], [5.71, 3.32, 2.95], [2.86, 3.58, 4.34], [7.14, 3.84, 5.75], [4.27, 4.1, 7.17], [8.56, 4.36, 8.55], [5.7, 4.61, 9.98], [2.82, 4.92, 11.37], [7.08, 5.06, 12.9], [2.89, 4.85, 14.4], [5.78, 4.62, 15.84], [8.63, 4.37, 17.21], [4.32, 4.1, 18.64], [7.19, 3.84, 20.03], [2.88, 3.58, 21.46], [5.73, 3.32, 22.84], [7.86, 7.29, 2.94], [5.0, 7.55, 4.34], [9.29, 7.82, 5.75], [6.42, 8.07, 7.15], [10.71, 8.34, 8.56], [7.86, 8.58, 9.95], [4.98, 8.83, 11.33], [9.22, 9.04, 12.89], [5.06, 8.84, 14.45], [7.93, 8.6, 15.84], [10.78, 8.34, 17.21], [6.47, 8.07, 18.64], [9.34, 7.82, 20.03], [5.03, 7.55, 21.46], [7.88, 7.3, 22.84], [3.61, 1.92, 2.46], [5.7, 0.74, 3.43], [5.73, -1.79, 3.86], [2.85, 1.02, 4.84], [2.86, -1.52, 5.26], [4.99, -2.7, 6.23], [2.13, 2.7, 6.71], [4.27, 1.53, 7.67], [4.27, -1.0, 8.13], [1.42, 1.78, 9.1], [1.43, -0.74, 9.48], [3.52, -1.92, 10.47], [5.71, -0.49, 10.91], [4.68, -1.37, 12.93], [2.62, 0.06, 12.65], [2.99, 2.23, 13.96], [5.78, -0.48, 14.87], [3.6, -1.93, 15.32], [1.51, -0.73, 16.29], [1.47, 1.79, 16.71], [4.34, -1.01, 17.7], [4.32, 1.53, 18.13], [2.18, 2.71, 19.09], [5.04, -2.71, 19.56], [2.89, -1.52, 20.52], [2.88, 1.02, 20.95], [5.75, -1.79, 21.94], [5.72, 0.74, 22.36], [3.62, 1.92, 23.34], [5.76, 5.89, 2.46], [7.84, 4.71, 3.43], [7.87, 2.18, 3.85], [4.99, 4.99, 4.85], [5.0, 2.45, 5.27], [7.14, 1.27, 6.23], [4.27, 6.68, 6.7], [6.41, 5.49, 7.65], [6.42, 2.95, 8.1], [3.54, 5.74, 9.07], [3.52, 3.2, 9.59], [5.61, 2.05, 10.52], [7.86, 3.49, 10.9], [5.04, 6.27, 11.67], [6.94, 2.57, 12.9], [4.71, 3.77, 12.75], [5.08, 6.23, 14.11], [7.93, 3.5, 14.87], [5.73, 2.05, 15.31], [3.63, 3.22, 16.25], [3.61, 5.75, 16.72], [6.48, 2.95, 17.7], [6.47, 5.5, 18.13], [4.32, 6.68, 19.09], [7.19, 1.26, 19.56], [5.04, 2.45, 20.52], [5.02, 4.99, 20.95], [7.9, 2.18, 21.94], [7.86, 4.71, 22.36], [5.77, 5.89, 23.34], [7.9, 9.87, 2.45], [9.99, 8.69, 3.43], [10.02, 6.16, 3.85], [7.14, 8.96, 4.84], [7.16, 6.42, 5.26], [9.29, 5.24, 6.22], [6.43, 10.65, 6.69], [8.57, 9.47, 7.65], [8.59, 6.92, 8.08], [5.7, 9.73, 9.05], [5.73, 7.2, 9.47], [7.82, 6.03, 10.44], [10.06, 7.45, 10.89], [7.17, 10.23, 11.66], [9.07, 6.55, 12.88], [6.86, 7.82, 12.84], [7.27, 10.26, 14.1], [10.07, 7.46, 14.85], [7.89, 6.02, 15.31], [5.8, 7.2, 16.3], [5.77, 9.74, 16.72], [8.64, 6.93, 17.7], [8.62, 9.47, 18.13], [6.48, 10.66, 19.09], [9.33, 5.24, 19.56], [7.19, 6.42, 20.52], [7.17, 8.96, 20.95], [10.05, 6.16, 21.94], [10.01, 8.69, 22.36], [7.92, 9.87, 23.34]], "top_of_the_easiest_route_A": [[2.23, -1.09, 0.0], [6.46, -0.9, 1.56], [6.46, -0.9, 24.23], [4.38, 2.89, 0.0], [8.61, 3.08, 1.56], [8.61, 3.08, 24.23], [6.52, 6.86, 0.0], [10.75, 7.05, 1.56], [10.75, 7.05, 24.23], [2.42, 1.41, 0.0], [4.62, 0.12, 0.0], [4.27, -2.28, 1.23], [1.44, 0.48, 1.99], [1.44, 0.48, 23.8], [4.27, -2.28, 24.56], [4.56, 5.38, 0.0], [6.77, 4.1, 0.0], [6.42, 1.69, 1.23], [3.59, 4.45, 1.99], [3.59, 4.45, 23.8], [6.42, 1.69, 24.56], [6.71, 9.36, 0.0], [8.92, 8.07, 0.0], [8.56, 5.66, 1.23], [5.74, 8.43, 1.99], [5.74, 8.43, 23.8], [8.56, 5.66, 24.56], [3.56, -0.66, 2.94], [0.7, -0.4, 4.32], [4.99, -0.14, 5.75], [2.12, 0.11, 7.14], [6.41, 0.37, 8.56], [3.56, 0.61, 9.92], [0.53, 0.86, 11.25], [5.03, 1.11, 12.91], [0.74, 0.95, 14.44], [3.64, 0.67, 15.87], [6.49, 0.4, 17.22], [2.18, 0.14, 18.65], [5.05, -0.12, 20.04], [0.74, -0.39, 21.46], [3.58, -0.65, 22.85], [5.71, 3.32, 2.94], [2.85, 3.57, 4.33], [7.14, 3.83, 5.74], [4.26, 4.09, 7.16], [8.54, 4.34, 8.52], [5.69, 4.6, 9.96], [2.82, 4.9, 11.39], [7.08, 5.05, 12.88], [2.91, 4.88, 14.43], [5.8, 4.64, 15.85], [8.64, 4.38, 17.23], [4.34, 4.11, 18.66], [7.19, 3.85, 20.04], [2.89, 3.59, 21.46], [5.73, 3.33, 22.85], [7.86, 7.29, 2.94], [5.0, 7.54, 4.33], [9.29, 7.81, 5.74], [6.42, 8.06, 7.14], [10.71, 8.32, 8.56], [7.84, 8.58, 9.94], [4.98, 8.82, 11.33], [9.23, 8.96, 12.88], [5.08, 8.85, 14.45], [7.93, 8.61, 15.84], [10.79, 8.36, 17.23], [6.48, 8.09, 18.65], [9.34, 7.83, 20.04], [5.04, 7.56, 21.46], [7.88, 7.3, 22.85], [3.61, 1.92, 2.45], [5.69, 0.74, 3.43], [5.72, -1.8, 3.85], [2.84, 1.01, 4.84], [2.86, -1.53, 5.26], [4.99, -2.72, 6.23], [2.12, 2.7, 6.7], [4.26, 1.52, 7.66], [4.27, -1.04, 8.1], [1.39, 1.77, 9.05], [1.41, -0.77, 9.47], [3.5, -1.93, 10.52], [5.7, -0.52, 10.94], [4.54, -1.32, 12.94], [2.68, 1.41, 12.08], [3.03, 2.34, 14.17], [5.78, -0.47, 14.84], [3.58, -1.9, 15.27], [1.52, -0.72, 16.27], [1.47, 1.81, 16.73], [4.34, -1.01, 17.7], [4.33, 1.53, 18.14], [2.18, 2.72, 19.09], [5.04, -2.7, 19.57], [2.9, -1.52, 20.53], [2.88, 1.02, 20.95], [5.75, -1.78, 21.94], [5.72, 0.74, 22.36], [3.62, 1.92, 23.34], [5.75, 5.89, 2.46], [7.84, 4.71, 3.43], [7.87, 2.18, 3.85], [4.98, 4.98, 4.85], [5.0, 2.44, 5.26], [7.13, 1.25, 6.22], [4.27, 6.66, 6.7], [6.4, 5.48, 7.64], [6.41, 2.94, 8.08], [3.53, 5.73, 9.08], [3.51, 3.19, 9.61], [5.64, 2.03, 10.47], [7.82, 3.45, 10.87], [5.03, 6.25, 11.67], [6.94, 2.56, 12.91], [4.71, 3.8, 12.8], [5.1, 6.25, 14.12], [7.94, 3.51, 14.87], [5.75, 2.06, 15.33], [3.66, 3.26, 16.33], [3.62, 5.78, 16.72], [6.5, 2.96, 17.71], [6.48, 5.51, 18.14], [4.33, 6.69, 19.1], [7.19, 1.27, 19.57], [5.05, 2.46, 20.53], [5.03, 5.0, 20.96], [7.9, 2.19, 21.94], [7.87, 4.72, 22.36], [5.77, 5.9, 23.34], [7.9, 9.86, 2.45], [9.99, 8.68, 3.43], [10.02, 6.15, 3.85], [7.14, 8.96, 4.83], [7.15, 6.41, 5.26], [9.28, 5.23, 6.21], [6.42, 10.64, 6.68], [8.56, 9.46, 7.65], [8.57, 6.92, 8.07], [5.69, 9.72, 9.04], [5.71, 7.19, 9.47], [7.8, 6.02, 10.42], [10.06, 7.42, 10.91], [7.19, 10.25, 11.68], [9.03, 6.53, 12.87], [6.87, 7.82, 12.84], [7.3, 10.28, 14.08], [10.07, 7.48, 14.85], [7.92, 6.03, 15.32], [5.81, 7.22, 16.3], [5.78, 9.75, 16.73], [8.64, 6.95, 17.7], [8.63, 9.49, 18.12], [6.48, 10.66, 19.1], [9.34, 5.25, 19.57], [7.2, 6.43, 20.53], [7.18, 8.97, 20.95], [10.05, 6.16, 21.94], [10.02, 8.69, 22.36], [7.92, 9.87, 23.34]]}, "run_times": ["search for forms and paths on the learned potential PET-MAD (161 atoms): 5,045 s on 16 vCPUs (AMD EPYC).", "r²SCAN relaxations of forms, paths and saddles in the DFT code, 16 runs (80 to 161 atoms): 98 to 1,960 s each on 8 vCPUs (AMD EPYC, Intel Xeon).", "search for forms and paths on the learned potential PET-MAD, 7 runs (80 to 161 atoms): 2 to 1,062 s each on 8 vCPUs (AMD EPYC, Intel Xeon).", "r²SCAN single point, with a search for lower electronic states, in the DFT code, 10 runs (161 to 162 atoms): 27 to 39 s each on one H200.", "PBEsol stresses of the perfect crystal, for its lattice, in the DFT code (3 atoms): 20 s on 16 vCPUs (AMD EPYC).", "PBEsol single point, with a search for lower electronic states, in the DFT code, 3 runs (161 to 162 atoms): 14 to 16 s each on one H200.", "RPBE stresses of the perfect crystal, for its lattice, in the DFT code (3 atoms): 19 s on 16 vCPUs (AMD EPYC).", "RPBE single point, with a search for lower electronic states, in the DFT code, 3 runs (161 to 162 atoms): 15 to 22 s each on one H200.", "r²SCAN single point, with a search for lower electronic states, in the DFT code, 10 runs (80 to 81 atoms): 217 to 344 s each on 8 vCPUs (AMD EPYC, Intel Xeon).", "PBEsol single point, with a search for lower electronic states, in the DFT code, 4 runs (80 to 81 atoms): 68 to 102 s each on 8 vCPUs (AMD EPYC).", "RPBE single point, with a search for lower electronic states, in the DFT code, 4 runs (80 to 81 atoms): 79 to 99 s each on 8 vCPUs (AMD EPYC).", "r²SCAN relaxation (80 atoms): 115 s on 8 vCPUs (Intel Xeon).", "rev-vdW-DF2 stresses of the perfect crystal, for its lattice, in the DFT code (3 atoms): 36 s on 16 vCPUs (Intel Xeon).", "rev-vdW-DF2 single point, with a search for lower electronic states, in the DFT code, 2 runs (80 to 81 atoms): 86 to 112 s each on 8 vCPUs (AMD EPYC).", "r²SCAN relaxation (431 atoms): 16 s on one H100.", "r²SCAN single point, with a search for lower electronic states, in the DFT code, 2 runs (431 to 432 atoms): 56 to 69 s each on one H100.", "PBEsol single point, with a search for lower electronic states, in the DFT code, 2 runs (431 to 432 atoms): 24 to 35 s each on one H100.", "RPBE single point, with a search for lower electronic states, in the DFT code, 2 runs (431 to 432 atoms): 19 to 32 s each on one H100.", "rev-vdW-DF2 single point, with a search for lower electronic states, in the DFT code, 2 runs (431 to 432 atoms): 22 to 34 s each on one H100."]}